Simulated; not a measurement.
{"property": "segregation of a dopant, solute or vacancy to a planar fault", "host": "Nb", "host_structure": "bcc", "fault": "top of the slip by 1/2[1 -1 1] on (1 1 0)", "guest": "Al on a site of Nb", "series": ["Guests on sites of Nb at the top of the slip by 1/2[1 -1 1] on (1 1 0) in bcc Nb"], "definition": "A segregation energy is that of the cell with the guest at a site, less that with it at the reference, 10.6 Å from the fault's middle. A negative one means that the fault binds the guest. The crystal has slipped by 0.50 of the vector, where its energy is highest, so a negative one lowers the barrier to slip.", "method": "r²SCAN, with plane waves and PAW, in a fixed periodic cell of 108 sites, in which the faults lie 21 Å apart and the guest 9.3 Å from its images. The learned potential PET-MAD, which knows no charge, relaxed 15 starts, with the guest or its neighbours pushed off each site. r²SCAN relaxed every atom, from each ideal site, keeping each start's symmetry, with each atomic plane's centre held sideways. The plane waves faded out smoothly about a cutoff of 330 eV, with Gaussian smearing of 0.2 eV, and energies are taken to zero width. It was relaxed on 4×3×1 k-points, and its energy is on 7×6×2 (generalised). The DFT code's search for lower electronic states ran on each final structure, on the coarser mesh, and included magnetic ones. PBEsol and RPBE repeated the main sites as single points on r²SCAN's structures, at 300 and 300 eV. The structures were scaled by 0.991 for PBEsol and 1.008 for RPBE, which brings the pure host to that functional's own volume. There is no spin–orbit coupling, and no vibration or temperature. Neighbours are listed out to 3.49 Å, or to 1.22 times the nearest one's distance if that is more.", "known_errors": "These segregation energies haven't been checked against measurements. Wider or longer cells, or denser k-meshes, moved the energies of ten substitutional solutes in nonmagnetic elemental metals by 0.005 eV (5%) on average, and at most by 0.02. Larger cells weren't tried in compounds. A search with three times the starts and no symmetry changed one of 13 cases drawn at random, none of them an interstitial, by over 0.01 eV. That was Ni in TiN, by 0.06, which can leave its site in several directions. A metal's expansion is an estimate, corrected by the finer mesh's stress and a guessed stiffness, and can differ by 0.05 Å from its relaxed structure's.", "segregation_energy_on_the_site_nearest_the_fault's_middle_eV": {"r2SCAN": -0.005, "PBEsol": -0.011, "RPBE": -0.018}, "agreement": "A method is within 0.01 of zero, so the sign is unsure. They span 0.013, or 115% of their mean size.", "sites": [{"height_ang": -1.25, "segregation_energy_eV": {"r2SCAN": -0.005, "PBEsol": -0.011, "RPBE": -0.018}, "r2SCAN": {"without_the_guest": {"neighbours_ang": "4 Nb at 2.861, 2 Nb at 2.868, 2 Nb at 2.882, 2 Nb at 3.304, 2 Nb at 3.310", "bader_charge_e": -0.02}, "neighbours_ang": "1 Nb at 2.805, 1 Nb at 2.815, 1 Nb at 2.848, 1 Nb at 2.868, 2 Nb at 2.877, 1 Nb at 2.889, 1 Nb at 2.894, 2 Nb at 3.179, 1 Nb at 3.196, 1 Nb at 3.215", "move_off_the_site_ang": 0.14, "bader_charge_e": -0.2, "segregation_on_the_coarser_mesh_eV": -0.009}}, {"height_ang": -3.6, "segregation_energy_eV": {"r2SCAN": 0.077, "PBEsol": 0.086, "RPBE": 0.075}, "r2SCAN": {"without_the_guest": {"neighbours_ang": "2 Nb at 2.846, 4 Nb at 2.861, 2 Nb at 2.868, 2 Nb at 3.291, 2 Nb at 3.304, 2 Nb at 3.310", "bader_charge_e": 0.02}, "neighbours_ang": "2 Nb at 2.870, 3 Nb at 2.878, 2 Nb at 2.889, 1 Nb at 2.895, 1 Nb at 3.232, 3 Nb at 3.249, 2 Nb at 3.257", "move_off_the_site_ang": 0.01, "bader_charge_e": -0.23, "segregation_on_the_coarser_mesh_eV": 0.076}}, {"height_ang": -5.91, "segregation_energy_eV": {"r2SCAN": 0.036}, "r2SCAN": {"without_the_guest": {"neighbours_ang": "2 Nb at 2.846, 6 Nb at 2.862, 2 Nb at 3.291, 4 Nb at 3.305", "bader_charge_e": 0.01}, "neighbours_ang": "2 Nb at 2.868, 4 Nb at 2.874, 2 Nb at 2.878, 1 Nb at 3.250, 3 Nb at 3.257, 1 Nb at 3.260, 1 Nb at 3.270", "move_off_the_site_ang": 0.02, "bader_charge_e": -0.26, "segregation_on_the_coarser_mesh_eV": 0.052}}, {"height_ang": -8.25, "segregation_energy_eV": {"r2SCAN": -0.007}, "r2SCAN": {"without_the_guest": {"neighbours_ang": "8 Nb at 2.862, 6 Nb at 3.305", "bader_charge_e": 0.0}, "neighbours_ang": "3 Nb at 2.877, 5 Nb at 2.883, 3 Nb at 3.258, 3 Nb at 3.263", "move_off_the_site_ang": 0.01, "bader_charge_e": -0.28, "segregation_on_the_coarser_mesh_eV": 0.001}}, {"height_ang": -10.59, "role": "the reference", "stands_at_eV": 0.0, "r2SCAN": {"without_the_guest": {"neighbours_ang": "8 Nb at 2.861, 6 Nb at 3.304", "bader_charge_e": 0.0}, "neighbours_ang": "4 Nb at 2.877, 4 Nb at 2.885, 4 Nb at 3.255, 2 Nb at 3.259", "move_off_the_site_ang": 0.0, "bader_charge_e": -0.27}}], "change_in_the_fault's_energy_for_each_percent_of_those_sites_mJ_per_m2": {"about": "It's an estimate for dilute guests spread at random, with no segregation. One part sums the energies on the 6 atomic planes of Nb nearest the fault, and is uncertain by about 0.9, from the reference alone. The other is from the fault's own stress, as each per cent changes the lattice by −0.043%, taken as alike along all axes.", "r2SCAN": 3.7, "its_parts": {"from_the_sites": 4.5, "from_the_lattice": -0.8}}, "relaxation_volume_at_the_reference_from_the_cell's_pressure_r2SCAN_ang3": -2.4, "clean_fault_r2SCAN": {"energy_mJ_per_m2": 670, "expansion_along_the_normal_ang": 0.15, "volume_for_each_site_ang3": 18.16}, "perfect_crystal_r2SCAN": {"space_group": "Im-3m (229)", "unstrained_cell_to_which_the_indices_refer": {"a_ang": 3.304, "b_ang": 3.304, "c_ang": 3.304, "alpha": 90.0, "beta": 90.0, "gamma": 90.0}, "bulk_modulus_at_fixed_shape_and_sites_GPa": 174}, "structures_r2SCAN": {"about": "The atoms are those nearest the guest, in Å from it, with z along the fault's normal.", "cell_ang": [[7.629, -5.395, 0.0], [1.907, 10.79, 0.0], [-1.431, 0.0, 21.181]], "at_a_height_of_-1.25_ang": ["Al 0.000 0.000 0.000", "Nb -0.997 -1.344 -2.252", "Nb 0.999 1.371 -2.246", "Nb 0.920 -2.690 0.167", "Nb -0.917 2.712 0.177", "Nb -2.872 0.097 0.126", "Nb 2.874 -0.072 0.124", "Nb 1.394 0.061 2.530", "Nb -1.403 -0.019 2.532", "Nb 1.883 -1.340 -2.180", "Nb -1.877 1.361 -2.178", "Nb -1.892 -2.571 0.152", "Nb 1.887 2.598 0.154", "Nb -0.475 -2.739 2.669", "Nb 0.469 2.769 2.677", "Nb 2.376 -2.663 2.628", "Nb -2.385 2.693 2.635", "Nb 0.003 0.013 -4.537", "Nb -0.014 -4.030 -2.174", "Nb 0.008 4.060 -2.173", "Nb -3.843 -1.326 -2.204", "Nb 3.831 1.356 -2.208", "Nb -3.810 2.712 0.142", "Nb -4.260 0.002 2.632", "Nb -3.330 -2.723 2.649", "Nb 3.338 2.746 2.649", "Nb 0.479 -1.320 4.951", "Nb -0.489 1.348 4.953"], "at_the_reference": ["Al 0.000 0.000 0.000", "Nb 0.963 1.354 -2.347", "Nb -0.963 -1.354 2.347", "Nb 0.964 1.355 2.349", "Nb -0.964 -1.355 -2.349", "Nb -0.952 2.723 -0.001", "Nb 2.885 0.001 -0.003", "Nb 0.952 -2.723 0.001", "Nb -2.885 -0.001 0.003", "Nb -1.881 1.335 2.294", "Nb 1.881 -1.335 -2.294", "Nb -1.882 1.333 -2.297", "Nb 1.882 -1.333 2.297", "Nb 1.884 2.659 -0.001", "Nb -1.884 -2.659 0.001", "Nb 0.002 0.000 -4.671", "Nb -0.002 0.000 4.671", "Nb 3.815 -2.697 0.000", "Nb 0.000 4.048 2.336", "Nb 0.001 4.046 -2.339", "Nb 3.818 1.346 2.336", "Nb -3.818 -1.346 -2.336", "Nb -0.001 -4.046 2.339", "Nb 0.000 -4.048 -2.336", "Nb 3.819 1.347 -2.337", "Nb -3.819 -1.347 2.337"]}, "run_times": ["r²SCAN relaxation of the perfect crystal, in the DFT code (1 atoms): 10 s on 8 vCPUs (AMD EPYC).", "r²SCAN single points of the perfect crystal, in the DFT code (9 atoms): 92 s on 8 vCPUs (AMD EPYC).", "r²SCAN relaxations and single points along a slip, in the DFT code (9 atoms): 544 s on 16 vCPUs (AMD EPYC).", "a search of a guest's sites and forms on the learned potential PET-MAD (108 atoms): 44 s on 16 vCPUs (AMD EPYC).", "r²SCAN runs of the wide cell without a guest, in the DFT code, 2 runs (108 atoms): 125 to 439 s each on 16 vCPUs (AMD EPYC).", "r²SCAN relaxation and single point of a guest at one site, in the DFT code, 5 runs (108 atoms): 727 to 1,046 s each on 16 vCPUs (AMD EPYC).", "PBEsol search for the perfect crystal's volume, in the DFT code (1 atoms): 4 s on 8 vCPUs (AMD EPYC).", "PBEsol single points on r²SCAN's structures, in the DFT code, 3 runs (108 atoms): 556 to 574 s each on 16 vCPUs (AMD EPYC 9755, Intel Xeon 6975P-C).", "RPBE search for the perfect crystal's volume, in the DFT code (1 atoms): 4 s on 8 vCPUs (AMD EPYC).", "RPBE single points on r²SCAN's structures, in the DFT code, 3 runs (108 atoms): 552 to 659 s each on 16 vCPUs (AMD EPYC 9755, Intel Xeon 6975P-C)."]}